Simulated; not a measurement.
{"step": "O–H → bare O + H on a nearby anion", "site": "a dangling bond on O, backed by one Hf", "place": "1.4 Å into the amorphous HfO₂ from interface 1, monolayer MoS₂ under amorphous HfO₂", "stack": "amorphous HfO₂ on monolayer MoS₂", "series": ["the step X–H → bare X + H on a nearby anion (X is the site's own atom), at the dangling bonds in a stack of amorphous HfO₂ on monolayer MoS₂", "X–H → bare X + H on a nearby anion (X is the site's own atom), at the dangling bond that H194 leaves in a stack of amorphous HfO₂ on monolayer MoS₂, and in stacks of the same bonding, by the sheet's metal"], "model": "The clean cell has 198 atoms and is 12.7 × 11.0 Å in the plane. It repeats 6 Å of monolayer MoS₂ and 13 Å of amorphous HfO₂, with no vacuum. The periodic stack alternates unstrained monolayer MoS₂ with amorphous HfO₂, whose outermost O atoms are 11 Å apart, across van der Waals gaps. One S atom has a weak bond of 2.9 Å to an exposed Hf. The oxide's faces have 2.9 hydroxyl groups per nm². The oxide was melted and quenched alone, between flat walls, on the learned potential NEP89, and then annealed on the learned potential PET-MAD, while a restraint kept the film from polarising along the normal. This one was chosen from 8 that r²SCAN+rVV10 relaxed, by their energies, gaps, built-in fields and odd coordinations. r²SCAN+rVV10 aged it by keeping whichever of 252 local disturbances lowered it without ordering the glass further, and relaxed its atoms and its period. It is one model of many possible local structures.", "method": "Plane-wave PAW DFT, with waves that fade out about a cutoff of 510 eV and end at 561, the one k-point (¼, ¼, ¼) and 0.01 eV of Gaussian smearing. A model of springs sketched routes for this step, with its possible partners and the sides from which they meet. PET-MAD and another learned potential followed those, and proposed 3 routes. The meta-GGA r²SCAN took a single point at each one's top, and relaxed the ends of each, with all atoms free in a fixed lattice. In this stack r²SCAN has rVV10 and HSE06 has D3(BJ), and the others have no dispersion.", "no_result": "No barrier could be calculated, as no route that was tried had both two stable ends and a converged band.", "each_route_in_r²SCAN": ["Its end relaxed to the start's bonds, or most of the way.", "Its end relaxed to the start's bonds, or most of the way.", "Its end relaxed to the start's bonds, or most of the way."], "what_one_route's_ends_relaxed_to_in_r²SCAN": {"start": [{"atom": "H199", "bonds_angstrom": {"O121": 0.974}}, {"atom": "O121", "bonds_angstrom": {"H199": 0.974, "Hf79": 1.93}, "bond_angles_degrees": [124.1]}, {"atom": "O183", "bonds_angstrom": {"Hf77": 1.991, "Hf53": 2.003}, "bond_angles_degrees": [135.9]}], "end": [{"atom": "H199", "bonds_angstrom": {"O121": 0.973}}, {"atom": "O121", "bonds_angstrom": {"H199": 0.973, "Hf79": 1.93}, "bond_angles_degrees": [124.2]}, {"atom": "O183", "bonds_angstrom": {"Hf77": 1.991, "Hf53": 2.003}, "bond_angles_degrees": [135.9]}]}, "run_times": ["r²SCAN relaxation (198 atoms): 98 s on 16 vCPUs (AMD EPYC).", "r²SCAN single point with a search for lower states in the DFT code (198 atoms): 454 s on 16 vCPUs (AMD EPYC).", "sketches of the reaction's routes from a model of springs: 4 s on 2 vCPUs (AMD EPYC).", "searches for saddles and their ends with a learned potential, and not DFT (198 atoms): 13 s on one shared H100.", "search of the reaction's routes with the learned potential PET-MAD (198 atoms): 682 s on 16 vCPUs (Intel Xeon).", "r²SCAN single point, 3 runs (198 atoms): 63 to 197 s each on 16 vCPUs (AMD EPYC, Intel Xeon, Intel Xeon 6975P-C).", "r²SCAN relaxation of a reaction's end in the DFT code, 6 runs (198 atoms): 125 to 334 s each on 16 vCPUs (AMD EPYC, Intel Xeon)."]}